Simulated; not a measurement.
{"reaction": "Ir(acac)(CO)2 + O → Ir(CH3C(O)CHC(CH2)O)(CO)2 + OH", "what": "Abstraction in the gas: O takes H from C.", "abbreviations": {"acac": "acetylacetonate, C5H7O2"}, "about": "One reaction of two uncharged molecules in the gas. The first is a precursor for atomic layer or chemical vapour deposition, a fragment of one or the product of its earlier exchanges, and the other a co-reactant, etchant, by-product or radical that it may meet. Such reactions run where doses overlap, and are only analogues of those on a surface. The reaction was listed by rule, so the same pair may react faster in another way, and its molecules may never have been made. Each is taken as a monomer, though some, such as BH3 and many of Al's, dimerise. Formulas show which atoms are joined, and no multiple bonds.", "method": {"program": "PySCF 2.15.1, in Gaussian basis sets with density fitting. Elements beyond Kr have scalar-relativistic core potentials, and lighter ones no relativity.", "search": "The learned potential OrbMol-v2 searched each molecule's shapes, conformers and spins. It sought the path from random guesses with the bonds half made, and by drawing the free molecules together, and followed each saddle down on both sides. Isomers of one complex are taken to interconvert freely.", "structures": "The lowest few forms of each molecule and the lowest path's saddles were relaxed in ωB97X-D3(BJ), in def2-TZVP with def2-SVP on C and H. So were that path's intermediates, and the reactants' complex and the deepest one where the potential binds them by over 34 kJ/mol, in one whole spin. That functional also gave the harmonic vibrations (by finite differences), the dipoles, the Mayer bond orders and the Hirshfeld charges, whose free atoms are spherical, spin-restricted Hartree–Fock ones.", "energies": "Single points on those structures in def2-TZVPD, with no counterpoise correction. ωB97M-V is the main method, and each molecule has the spin that is lowest in it. Open shells are unrestricted, and so is a singlet saddle, pair's complex or molecule with a partly filled d shell, where ωB97X-D3(BJ) finds that lower. Those states were tested for stability only in that functional, from which the others start. The d⁰ molecules of Cr, Ru and Os were tested too, unless a doubt says otherwise, but are taken as open shells only where all four functionals prefer that by 8 kJ/mol or more, since exact exchange favours it. Other singlet molecules are restricted and untested. r²SCAN has no exact exchange, and usually puts barriers too low. Spin–orbit coupling is left out, but for the levels of free O, OH and halogen atoms, which are from separate first-order PBE0 runs in our DFT code.", "thermal_terms": "Ideal gases at 1 bar, of rigid rotors with unscaled harmonic vibrations, each in one conformer. The entropy of modes under about 100 cm⁻¹ is damped by Grimme's formula. All the methods share these terms.", "rates": "Transition-state theory from the free reactants over each saddle, with Eckart's tunnelling. That is in series with their meeting, as hard spheres 5 Å across, and with the products' parting, by detailed balance with such a meeting (or for a single product, with its falling apart at kT/h). They're forward rates, in the limit of high pressure, with any complex in a steady state. An error of 10 kJ/mol changes one eightfold at 300 °C. The shared entropies' error can be tenfold too, and isn't in the spread."}, "known_errors": ["Against measurements on small molecules, ωB97M-V missed three of our five marks. Its reaction enthalpies are off by 7 kJ/mol on average (8%) in 27 cases with no transition metal, which passed, and by 20 (24%) in 14 with one, which missed. Its 16 rates of abstraction are off threefold on average, which passed. Its 12 other rates are off twentyfold, and their changes between like cases by 106%, which missed. The worst are its only two of transition metals: Ti(NMe2)4 with NH3 is ten million times too slow, for no known reason, and Fe(CO)4 with H2, which changes spin, 20,000 times too fast. Its 20 activation energies are off by 7 kJ/mol (42%), which missed. In that order CCSD(T), which lacks that Ti case, is off by 6%, 16%, elevenfold, eightfold and 21%. Four more cases have no calculated rate. Nearly all the rates are of silanes and germanes, and none is of Mo, W, Ru, Rh or Ir, nor of an exchange between centres, a silylation, an addition to an oxo or a transfer of O.", "In 47 random cases with a rate, most of them small, a separate search from other random starts gave one over ten times higher in 1 (2%), by 300,000 times, and over ten times lower in 2.", "DFT refines only the potential's lowest saddle for a stage, unless that fails. "], "molecules": {"Ir(acac)(CO)2": {"spin": "singlet", "reacting_bonds": ["C–H 1.10 Å, order 0.95"], "charges_e": ["Ir +0.09", "C -0.11"], "dipole_D": 4.24, "symmetry_number": 2}, "O": {"spin": "triplet", "dipole_D": 0.0, "symmetry_number": 1}, "Ir(CH3C(O)CHC(CH2)O)(CO)2": {"spin": "doublet", "charges_e": ["Ir +0.09"], "dipole_D": 4.62, "symmetry_number": 1}, "OH": {"spin": "doublet", "reacting_bonds": ["O–H 0.98 Å, order 0.99"], "charges_e": ["O -0.17"], "dipole_D": 1.75, "symmetry_number": 1}}, "reaction_enthalpy_at_298_K_kJ_mol": {"ωB97M-V": -34.8, "PW6B95-D3(BJ)": -39.4, "PBE0-D3(BJ)": -44.0, "r²SCAN-D4": -64.3, "range": "29.5 kJ/mol, 65% of their mean size", "signs": "agree"}, "of_which_zero_point_kJ_mol": -12.6, "reaction_entropy_at_298_K_J_mol_K": 24.8, "ωB97M-V_reaction_free_energy_at_1_bar_kJ_mol": {"100 °C": -44.3, "200 °C": -47.3, "300 °C": -50.5, "400 °C": -53.8}, "paths": [{"whole_spin": "triplet", "tries": 208, "path": "The lowest found. A lower one may exist.", "stages": [{"saddle_between": "the reactants' complex and the products' complex, by descents on the potential, which has two saddles like this one, leading one to each side", "imaginary_mode_cm-1": "1632i", "enthalpy_over_the_free_reactants_at_298_K_kJ_mol": {"ωB97M-V": 20.7, "PW6B95-D3(BJ)": 8.5, "PBE0-D3(BJ)": 0.2, "r²SCAN-D4": -23.4, "range": "44.1 kJ/mol, 334% of their mean size", "signs": "differ"}, "of_which_zero_point_kJ_mol": -15.9, "entropy_at_298_K_J_mol_K": -111.8, "parting": ["C–H 1.28 Å, order 0.58"], "forming": ["O–H 1.24 Å, order 0.47"], "charge_on_the_first_reactants_atoms_e": 0.12, "spin_on_them": 0.52, "structure_Å": "Ir 0.00 0.00 0.00; C 0.34 -2.78 3.32; H 0.29 -3.87 3.42; H 1.32 -2.42 3.69; H -0.43 -2.31 3.95; C 0.15 -2.32 1.90; O 0.21 -1.06 1.74; C -0.07 -3.26 0.88; H -0.10 -4.31 1.16; C -0.27 -2.94 -0.47; C -0.53 -4.05 -1.43; H -1.80 -4.14 -1.48; H -0.28 -3.80 -2.47; H -0.23 -5.05 -1.11; O -0.28 -1.77 -0.98; C -0.19 0.93 -1.58; O -0.32 1.49 -2.57; C 0.26 1.59 0.91; O 0.42 2.56 1.49; O -3.04 -4.26 -1.50"}], "lowest_complexes_found": [{"what": "the products' complex", "enthalpy_over_the_free_reactants_at_298_K_kJ_mol": {"ωB97M-V": -139.6, "PW6B95-D3(BJ)": -137.2, "PBE0-D3(BJ)": -143.4, "r²SCAN-D4": -182.8, "range": "45.6 kJ/mol, 30% of their mean size", "signs": "agree"}, "entropy_at_298_K_J_mol_K": -108.7, "parting": ["C–H 5.02 Å, order 0.00"], "forming": ["O–H 0.96 Å, order 0.98"], "other_bonds_between_the_two": ["Ir–O 2.10 Å, order 0.71"], "charge_on_the_first_reactants_atoms_e": 0.4, "spin_on_them": 1.74}, {"what": "the reactants' complex", "enthalpy_over_the_free_reactants_at_298_K_kJ_mol": {"ωB97M-V": -94.4, "PW6B95-D3(BJ)": -91.4, "PBE0-D3(BJ)": -95.9, "r²SCAN-D4": -127.1, "range": "35.7 kJ/mol, 35% of their mean size", "signs": "agree"}, "entropy_at_298_K_J_mol_K": -117.1, "parting": ["C–H 1.10 Å, order 0.95"], "forming": ["O–H 4.37 Å, order 0.00"], "other_bonds_between_the_two": ["Ir–O 2.06 Å, order 0.76"], "charge_on_the_first_reactants_atoms_e": 0.29, "spin_on_them": 0.78}]}], "rates": {"°C": [100, 200, 300, 400], "log10_rate_constant_cm3_per_molecule_and_s": {"ωB97M-V": [-14.5, -14.0, -13.6, -13.3], "PW6B95-D3(BJ)": [-13.0, -12.7, -12.6, -12.4], "PBE0-D3(BJ)": [-12.2, -12.1, -12.0, -11.9], "r²SCAN-D4": [-9.5, -9.7, -10.0, -10.2], "range": [5.0, 4.3, 3.6, 3.1]}, "ωB97M-V_log10_chance_per_collision": [-5.2, -4.8, -4.5, -4.2], "ωB97M-V_limited_at_300_°C_by": "a saddle", "ωB97M-V_tunnelling_factor_at_the_highest_saddle": [5.2, 2.8, 2.1, 1.7]}, "run_times": ["search over shapes, conformers and spins, with the learned potential OrbMol-v2, 3 runs (2 to 19 atoms): 9 to 111 s each on 4 vCPUs (AMD EPYC, Intel Xeon).", "ωB97X-D3(BJ) relaxations and vibrations, and single points in four functionals, in PySCF (19 atoms): 1,615 s on 16 vCPUs (AMD EPYC).", "ωB97X-D3(BJ) relaxations and vibrations, and single points in four functionals, in PySCF, 2 runs (1 to 2 atoms): 5 to 7 s each on 4 vCPUs (AMD EPYC).", "ωB97X-D3(BJ) relaxations and vibrations, and single points in four functionals, in PySCF (18 atoms): 3,833 s on 8 vCPUs (AMD EPYC).", "search for a reaction's path, with the learned potential OrbMol-v2, 2 runs (20 atoms): 590 to 747 s each on 16 vCPUs (AMD EPYC).", "ωB97X-D3(BJ) saddle search and vibrations, and single points in four functionals, in PySCF, 2 runs (20 atoms): 4,030 to 4,733 s each on 16 vCPUs (AMD EPYC).", "ωB97X-D3(BJ) relaxation of a complex, its vibrations, and single points in four functionals, in PySCF, 3 runs (20 atoms): 2,989 to 7,674 s each on 16 vCPUs (AMD EPYC, Intel Xeon)."]}